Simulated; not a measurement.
{"material": "Pna2₁ CdP₂(100) on Pmc2₁ AlInN₂(010) [wurtzite (10-10)]", "family": "junctions of semiconductors and insulators", "design": {"substrate": "AlInN2", "film": "CdP2", "fit": 1}, "method": "One abrupt interface between two stoichiometric slabs in vacuum, at 0 K, with the film strained to the substrate. Indices are on the axes of each space group's standard setting. Each crystal was relaxed beforehand in r²SCAN+rVV10 in VASP. The learned potential PET-MAD ranked its faces and endings, and with D3 chose the arrangement, and but for magnetic metals and some other magnets set the film's thinning and inner displacements and each slab's far face, which DFT holds as they are. r²SCAN+rVV10 in our DFT code (PAW, 480 eV, dipole correction) relaxed up to 6 Å on each side of the interface, and the same atoms of each slab alone, for up to three pairs of endings. The values are those of the pair with the highest work of separation less the cost of its two cuts, which is the potential's less what the bare slabs gain in DFT. Band edges are those of the unstrained bulk crystals in HSE06, plus any spin–orbit shift from r²SCAN in VASP, lined up by the atoms' potentials in each slab's middle, and followed to the interface along any field there.", "check_against_measurements": {"summary": "The valence offsets were compared with published measurements on 103 pairs, whatever face was measured, and the conduction offsets on 40, many of them derived from measured gaps. They were 0.91 and 0.93 eV off (root mean square). Half of the valence offsets were within 0.38 eV, but 19 missed by over 1 eV, and the worst by 3.9 eV. Sorted afterwards, those with a face that is said to be made neutral by a partly filled plane, or with a warning of a field, did no better than predicting no change, and those with a gap of over 6 eV were about 1.2 eV off. The work and the dipole are unchecked. About a fifth of the library was added after this comparison: most of its magnets, ordered alloys and semimetals, every crystal of over 24 atoms, and those with Pr, Nd or a noble gas.", "properties": {"valence offset": {"bar": "missed, with a mean error in a change of 0.92 eV, against a bar of 0.35 and 1.76 for predicting no change", "least_change_taken_as_resolved": "0.95 eV"}, "conduction offset": {"bar": "missed, with a mean error in a change of 0.70 eV, against a bar of 0.35 and 1.42 for predicting no change", "least_change_taken_as_resolved": "0.95 eV"}}}, "warnings": ["Under this face, AlInN₂'s ordered cell has planes with unlike shares of In and Al, where a random alloy's are alike. So its bare levels and the values belong to this ordering and ending, and needn't be the alloy's.", "AlInN₂ is a small ordered cell, which stands for a crystal whose mixed atoms are usually disordered. Its gap and band edges may differ from a random one's by a few tenths of an eV.", "Nothing tests how far the two crystals would react in time, or whether this interface could be grown. Other faces, endings or oxygen contents can give very different values."], "substrate": {"formula": "AlInN2", "space_group": "Pmc2_1", "lattice_lengths_A": [3.288, 5.762, 5.368], "face": "(010)", "cells_in_the_ending": 1, "outer_planes_before_relaxing": "InN, AlN at 1.0 Å, AlN at 2.7 Å", "on_the_relaxed_bare_face": "each element's outermost atom lies at a depth of 0.0 Å for N, 0.1 Å for In and 0.8 Å for Al", "hse06_gap_eV": 2.51, "r2scan_rvv10_gap_without_spin_orbit_coupling_eV": 1.75, "spin_orbit_coupling_included": true, "bare_ionisation_energy_eV": 6.04, "bare_electron_affinity_eV": 3.53}, "film": {"formula": "CdP2", "space_group": "Pna2_1", "lattice_lengths_A": [9.919, 5.402, 5.17], "face": "(100)", "cells_in_the_ending": 1, "outer_planes_before_relaxing": "Cd, P at 0.3 Å, P₂ at 1.5 Å, P at 2.7 Å", "on_the_relaxed_bare_face": "each element's outermost atom lies at a depth of 0.0 Å for P and 0.2 Å for Cd", "note": "The lattice lengths are the unstrained crystal's, and the bare levels the strained film's.", "hse06_gap_eV": 2.12, "r2scan_rvv10_gap_without_spin_orbit_coupling_eV": 1.6, "spin_orbit_coupling_included": true, "bare_ionisation_energy_eV": 5.0, "bare_electron_affinity_eV": 2.89}, "fit": "2 cells of CdP₂(100) on 3 of AlInN₂(010), with [010] along [001], in 53.0 Å² and 144 atoms; the film is strained by −0.6% and −4.6% in the plane and +2.3% along its normal", "values": {"valence_offset_eV": 0.71, "conduction_offset_eV": 0.31, "work_of_separation_J_per_m2": 1.66, "shortest_distance_across_A": 2.2, "interface_dipole_eV": -0.33, "alignment": "staggered (type II), with the lower conduction edge in AlInN₂ and the higher valence edge in CdP₂"}, "standard_errors": {}, "definitions": {"valence_offset_eV": "The film's valence edge less the substrate's.", "conduction_offset_eV": "The film's conduction edge less the substrate's.", "work_of_separation_J_per_m2": "The energy to part the interface into two relaxed slabs, with the film still strained.", "shortest_distance_across_A": "The shortest distance between an atom of the substrate and one of the film.", "interface_dipole_eV": "How far joining raises the film's levels against the substrate's, from where a common vacuum level puts them."}, "search": ["the learned potential PET-MAD, with D3's dispersion, relaxed 32 placings, and has a work of separation of 1.68 J/m² for this one", "AlInN₂ ends, before relaxing and in one cell of its face, in InN, AlN at 1.0 Å, AlN at 2.7 Å", "CdP₂ ends, before relaxing and in one cell of its face, in Cd, P at 0.3 Å, P₂ at 1.5 Å, P at 2.7 Å", "AlInN₂'s indices are on its ordered cell's axes, and its (010) is the (10-10) face of its parent wurtzite"], "other_endings": [], "bonding": "shortest distance across 2.20 Å (Cd–N, the film's atom first); contacts within 1.17 times their covalent radii and 0.7 Å of both atoms' shortest: Cd–N 3.8 per nm² at 2.20–2.26 Å, P–In 1.9 per nm² at 2.56 Å", "structure": {"cell_A": [[0.0, 5.368, 0.0], [-9.864, 0.0, 0.0], [0.0, 0.0, 56.0]], "symbols": "In N Al N N Al N In In N Al N N Al N In In N Al N N Al N In In N Al N N Al N In In N Al N N Al N In In N Al N N Al N In In N Al N N Al N In In N Al N N Al N In In N Al N N Al N In In N Al N N Al N In In N Al N N Al N In In N Al N N Al N In Cd P P P P Cd Cd P P P P Cd Cd P P P P Cd Cd P P P P Cd Cd P P P P Cd Cd P P P P Cd Cd P P P P Cd Cd P P P P Cd", "substrate_atoms": 96, "positions_from_the_learned_potential_A": [[-6.58, 5.17, 7.64], [-6.58, 3.13, 7.48], [-4.93, 2.66, 8.27], [-4.93, 0.78, 8.51], [-4.93, 3.48, 10.03], [-4.93, 5.35, 10.25], [-6.58, 0.51, 11.06], [-6.58, 2.69, 11.13], [-6.58, 5.36, 13.16], [-6.58, 3.18, 13.24], [-4.93, 2.67, 14.1], [-4.93, 0.8, 14.25], [-4.93, 3.48, 15.8], [-4.93, 5.36, 15.95], [-6.58, 0.5, 16.81], [-6.58, 2.68, 16.89], [-6.58, 5.36, 18.92], [-6.58, 3.18, 19.0], [-4.93, 2.67, 19.86], [-4.93, 0.8, 20.01], [-4.93, 3.48, 21.56], [-4.93, 5.36, 21.71], [-6.58, 0.5, 22.57], [-6.58, 2.68, 22.65], [-6.57, 5.36, 24.66], [-6.58, 3.19, 24.75], [-4.94, 2.67, 25.57], [-4.94, 0.8, 25.79], [-4.95, 3.49, 27.27], [-4.96, 5.36, 27.5], [-6.62, 0.48, 28.36], [-6.54, 2.62, 28.38], [-3.29, 5.17, 7.64], [-3.29, 3.13, 7.48], [-1.64, 2.66, 8.27], [-1.65, 0.78, 8.51], [-1.65, 3.48, 10.03], [-1.64, 5.35, 10.25], [-3.29, 0.51, 11.06], [-3.29, 2.69, 11.13], [-3.29, 5.36, 13.16], [-3.29, 3.18, 13.24], [-1.64, 2.67, 14.1], [-1.64, 0.8, 14.25], [-1.64, 3.48, 15.8], [-1.64, 5.36, 15.95], [-3.29, 0.5, 16.81], [-3.29, 2.68, 16.89], [-3.29, 5.36, 18.92], [-3.29, 3.18, 19.0], [-1.64, 2.67, 19.86], [-1.64, 0.8, 20.01], [-1.64, 3.48, 21.56], [-1.64, 5.36, 21.71], [-3.29, 0.5, 22.57], [-3.29, 2.68, 22.65], [-3.3, 0.0, 24.68], [-3.28, 3.19, 24.76], [-1.62, 2.67, 25.6], [-1.65, 0.79, 25.75], [-1.62, 3.48, 27.33], [-1.58, 0.0, 27.48], [-3.27, 0.51, 28.29], [-3.3, 2.61, 28.21], [-0.0, 5.17, 7.64], [-0.0, 3.13, 7.48], [-8.22, 2.66, 8.27], [-8.22, 0.78, 8.51], [-8.22, 3.48, 10.03], [-8.22, 5.35, 10.25], [-0.0, 0.51, 11.06], [-0.0, 2.69, 11.13], [0.0, 5.36, 13.16], [0.0, 3.18, 13.24], [-8.22, 2.67, 14.1], [-8.22, 0.8, 14.25], [-8.22, 3.48, 15.8], [-8.22, 5.36, 15.95], [0.0, 0.5, 16.81], [0.0, 2.68, 16.89], [0.0, 5.36, 18.92], [0.0, 3.18, 19.0], [-8.22, 2.67, 19.86], [-8.22, 0.8, 20.01], [-8.22, 3.48, 21.56], [-8.22, 5.36, 21.71], [0.0, 0.5, 22.57], [0.0, 2.68, 22.65], [-9.86, 0.0, 24.66], [-9.85, 3.19, 24.76], [-8.21, 2.66, 25.62], [-8.21, 0.78, 25.74], [-8.2, 3.46, 27.35], [-8.26, 5.36, 27.45], [-9.84, 0.5, 28.3], [-9.86, 2.6, 28.42], [-0.59, 2.49, 48.26], [-2.29, 0.63, 48.52], [-1.18, 4.67, 47.22], [-8.45, 1.66, 47.0], [-9.52, 0.15, 45.9], [-7.79, 3.68, 45.53], [-0.39, 0.98, 43.65], [-2.11, 2.85, 43.28], [-1.15, 4.39, 42.14], [-8.54, 1.91, 41.99], [-9.52, 3.45, 40.85], [-7.8, 5.31, 40.48], [-0.39, 2.63, 38.58], [-2.12, 0.76, 38.21], [-1.14, 4.59, 37.07], [-8.54, 1.7, 36.92], [-9.52, 0.16, 35.78], [-7.8, 3.66, 35.41], [-0.41, 0.98, 33.49], [-2.12, 2.88, 33.12], [-1.16, 4.42, 31.94], [-8.52, 1.95, 31.86], [-9.39, 3.57, 30.75], [-7.58, 0.08, 30.35], [-5.52, 2.49, 48.26], [-7.22, 0.63, 48.52], [-6.11, 4.67, 47.22], [-3.52, 1.66, 47.0], [-4.59, 0.15, 45.9], [-2.86, 3.68, 45.53], [-5.33, 0.98, 43.65], [-7.05, 2.85, 43.28], [-6.08, 4.39, 42.14], [-3.61, 1.91, 41.99], [-4.58, 3.45, 40.85], [-2.87, 5.31, 40.48], [-5.32, 2.63, 38.58], [-7.05, 0.76, 38.21], [-6.08, 4.59, 37.07], [-3.61, 1.7, 36.92], [-4.58, 0.16, 35.78], [-2.86, 3.66, 35.41], [-5.34, 1.01, 33.57], [-7.05, 2.86, 33.18], [-6.01, 4.38, 32.09], [-3.64, 1.86, 31.91], [-4.74, 3.27, 30.7], [-2.98, 5.27, 30.38]], "relaxed_positions_A": [[-6.58, 5.17, 7.64], [-6.58, 3.13, 7.48], [-4.93, 2.66, 8.27], [-4.93, 0.78, 8.51], [-4.93, 3.48, 10.03], [-4.93, 5.35, 10.25], [-6.58, 0.51, 11.06], [-6.58, 2.69, 11.13], [-6.58, 5.36, 13.16], [-6.58, 3.18, 13.24], [-4.93, 2.67, 14.1], [-4.93, 0.8, 14.25], [-4.93, 3.48, 15.8], [-4.93, 5.36, 15.95], [-6.58, 0.5, 16.81], [-6.58, 2.68, 16.89], [-6.58, 5.36, 18.92], [-6.58, 3.18, 19.0], [-4.93, 2.67, 19.86], [-4.93, 0.8, 20.01], [-4.93, 3.48, 21.56], [-4.93, 5.36, 21.71], [-6.58, 0.5, 22.57], [-6.58, 2.68, 22.65], [-6.57, 5.36, 24.68], [-6.58, 3.18, 24.74], [-4.94, 2.67, 25.58], [-4.94, 0.8, 25.8], [-4.95, 3.5, 27.28], [-4.96, 5.36, 27.52], [-6.62, 0.49, 28.36], [-6.53, 2.62, 28.4], [-3.29, 5.17, 7.64], [-3.29, 3.13, 7.48], [-1.64, 2.66, 8.27], [-1.65, 0.78, 8.51], [-1.65, 3.48, 10.03], [-1.64, 5.35, 10.25], [-3.29, 0.51, 11.06], [-3.29, 2.69, 11.13], [-3.29, 5.36, 13.16], [-3.29, 3.18, 13.24], [-1.64, 2.67, 14.1], [-1.64, 0.8, 14.25], [-1.64, 3.48, 15.8], [-1.64, 5.36, 15.95], [-3.29, 0.5, 16.81], [-3.29, 2.68, 16.89], [-3.29, 5.36, 18.92], [-3.29, 3.18, 19.0], [-1.64, 2.67, 19.86], [-1.64, 0.8, 20.01], [-1.64, 3.48, 21.56], [-1.64, 5.36, 21.71], [-3.29, 0.5, 22.57], [-3.29, 2.68, 22.65], [-3.3, 0.0, 24.69], [-3.28, 3.19, 24.76], [-1.63, 2.67, 25.61], [-1.65, 0.79, 25.75], [-1.63, 3.48, 27.33], [-1.58, 0.01, 27.48], [-3.27, 0.51, 28.29], [-3.3, 2.63, 28.26], [-0.0, 5.17, 7.64], [-0.0, 3.13, 7.48], [-8.22, 2.66, 8.27], [-8.22, 0.78, 8.51], [-8.22, 3.48, 10.03], [-8.22, 5.35, 10.25], [-0.0, 0.51, 11.06], [-0.0, 2.69, 11.13], [0.0, 5.36, 13.16], [0.0, 3.18, 13.24], [-8.22, 2.67, 14.1], [-8.22, 0.8, 14.25], [-8.22, 3.48, 15.8], [-8.22, 5.36, 15.95], [0.0, 0.5, 16.81], [0.0, 2.68, 16.89], [0.0, 5.36, 18.92], [0.0, 3.18, 19.0], [-8.22, 2.67, 19.86], [-8.22, 0.8, 20.01], [-8.22, 3.48, 21.56], [-8.22, 5.36, 21.71], [0.0, 0.5, 22.57], [0.0, 2.68, 22.65], [-9.86, 0.0, 24.68], [-9.85, 3.19, 24.77], [-8.21, 2.66, 25.63], [-8.21, 0.78, 25.74], [-8.19, 3.46, 27.35], [-8.26, 5.35, 27.46], [-9.85, 0.5, 28.29], [-9.86, 2.6, 28.43], [-0.59, 2.5, 48.29], [-2.29, 0.63, 48.55], [-1.19, 4.67, 47.25], [-8.45, 1.67, 47.03], [-9.53, 0.16, 45.93], [-7.8, 3.69, 45.57], [-0.4, 0.99, 43.68], [-2.12, 2.86, 43.31], [-1.15, 4.4, 42.17], [-8.55, 1.92, 42.02], [-9.52, 3.45, 40.89], [-7.8, 5.32, 40.51], [-0.4, 2.63, 38.61], [-2.12, 0.77, 38.24], [-1.15, 4.6, 37.1], [-8.55, 1.71, 36.95], [-9.52, 0.17, 35.81], [-7.8, 3.67, 35.44], [-0.42, 1.0, 33.51], [-2.14, 2.89, 33.12], [-1.16, 4.43, 31.95], [-8.53, 1.95, 31.87], [-9.4, 3.56, 30.75], [-7.59, 0.08, 30.36], [-5.52, 2.5, 48.29], [-7.23, 0.63, 48.55], [-6.12, 4.67, 47.25], [-3.52, 1.67, 47.03], [-4.59, 0.16, 45.93], [-2.87, 3.69, 45.57], [-5.33, 0.99, 43.68], [-7.05, 2.86, 43.31], [-6.09, 4.4, 42.17], [-3.61, 1.92, 42.02], [-4.59, 3.45, 40.89], [-2.87, 5.32, 40.51], [-5.33, 2.63, 38.61], [-7.05, 0.77, 38.24], [-6.08, 4.6, 37.1], [-3.62, 1.71, 36.95], [-4.59, 0.17, 35.81], [-2.87, 3.67, 35.44], [-5.34, 1.03, 33.6], [-7.05, 2.87, 33.19], [-6.01, 4.4, 32.11], [-3.64, 1.85, 31.91], [-4.76, 3.26, 30.7], [-2.97, 5.26, 30.37]], "largest_force_eV_per_A": 0.071}, "run_times": ["structure search with the learned potential PET-MAD and D3 (144 atoms): 276 s on 16 vCPUs (AMD EPYC).", "r²SCAN+rVV10 potentials and edges of a bulk crystal in our DFT code, 2 runs (8 to 12 atoms): 5 to 7 s each on 16 vCPUs (AMD EPYC).", "HSE06 band edges of a bulk crystal in our DFT code, 2 runs (8 to 12 atoms): 9 to 13 s each on 16 vCPUs (AMD EPYC).", "r²SCAN+rVV10 relaxation of a slab in our DFT code, 3 runs (48 to 144 atoms): 73 to 373 s each on 16 vCPUs (Intel Xeon).", "r²SCAN+rVV10 single point of a slab in our DFT code, 3 runs (48 to 144 atoms): 29 to 155 s each on 16 vCPUs (Intel Xeon)."]}